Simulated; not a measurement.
{"property": "cleavage with guests", "host": "Cu", "host_structure": "fcc", "plane": "(1 0 0)", "guest": "Ag on Cu sites", "coverage": "3.92 per nm², which is 1 in 4 of the plane's own cells", "series": ["The cleavage of fcc Cu on (1 0 0), with guests on Cu sites, 1 in 4 cells", "The cleavage of fcc Cu on (1 0 0), with Ag on Cu sites"], "definition": "The guests lie in an ordered sheet at the cut. The work of separation is the energy to part the crystal at a cut, per unit area, and so is the sum of the two new faces' energies. The rigid one moves the two sides apart with no atom relaxed, and the traction is its slope with the opening. The relaxed work's change for each guest is the guest's energy on the new face less that in the crystal, which is the segregation energy in Rice and Wang's theory of embrittlement. A negative one weakens the crystal. The number of guests is fixed, as in a fast fracture, and every cell is neutral. The relaxed work takes them from their lowest form in the crystal to their lowest on a face, and the rigid one parts the crystal as it has relaxed around them. The rigid values are those of one cut. The cut one layer further along, or one that leaves the guests on the other half, can be weaker. Other defects of the same atoms in the crystal, such as an interstitial guest beside a vacancy, weren't searched, and may be lower. The z axis is the plane's normal, so a slab's upper face is (1 0 0).", "method": "r²SCAN in VASP 6.6.1 (a patched build), on 32 sites that are 14.3 Å thick, in a cell of 5.05 × 5.05 Å, with about 12.5 Å of vacuum once they're apart. The learned potential PET-MAD ranked the plane's cuts, of which r²SCAN's lowest was taken, and searched the clean faces for a reconstruction in this cell. It then relaxed the guest from the faces' outermost Cu sites, and from each sort of Cu site in the crystal, in 22 relaxations. r²SCAN relaxed the lowest forms, and every value and structure here is DFT's. In the crystal the plane's lattice and the cell's lean were held, and its height relaxed on the coarser mesh, so the traction at no opening isn't quite zero. The guest was given no moment of its own in its relaxations. Proposed forms in which a layer peels off, or a whole dense plane of a clean face slides onto other sites, were left out, since in a metastable crystal they begin another phase. The slab's middle, with 8 of its atoms, was held as in the crystal. The rest was relaxed on 36 k-points, and the energy is on 121 k-points, with Methfessel–Paxton smearing of 0.3 eV and, where its faces differ, a dipole correction. A relaxation had that only if the slab has a gap and its two vacuum levels differ by over 1 eV. The closed cell has the same points in the plane, and its cut was opened by lengthening its third vector, with fewer points along that as it opens, which can move the curve's tail by up to 3% of the work. All values are from plane waves to 600 eV and the PAW datasets Cu_GW and Ag_sv_GW. Stresses were corrected for the basis's Pulay stress. The clean cells were run without spin. PBEsol, RPBE and r²SCAN+rVV10 repeated the key energies, and the traction at r²SCAN's peak, as single points on its structures, strained to their own lattices, but for r²SCAN+rVV10, which is on r²SCAN's. The other functionals had the starting moments of r²SCAN's magnetic states, and tried no others. Bader's charges are from critic2. Neighbours are listed out to 3.08 Å, or to 1.22 times the nearest one's distance if that is more, and gaps are those on the k-mesh. There is no spin–orbit coupling, zero-point motion or temperature.", "known_errors": "On the cases calculated so far, the main method missed its check against published measurements, most of them taken from abstracts or at second hand: against solutes' measured enthalpies of segregation to elements' surfaces, the sign was right in 63 of 69. The size was off by 85% (0.33 eV) at the median of 30, and typically 1.7 times the measured one, and the order was right in 87% of the pairs whose measurements differ by over 30%. In a few tests, a finer k-mesh, a thicker slab or single points in a second code, our DFT code, moved a guest's change in the relaxed work by about 0.01 eV, or under 1% of its cell's work. A harder search of 9 random cases moved none by over 0.01 eV. Those forms are included, but a face, or a guest on a site, may have a lower one too. The changes in the rigid work and the traction depend far more on the guest's form, and on how it lies to the cut: with N in AlN, two equally low forms give the first as 0.0 and −1.0 eV. ", "change_in_the_relaxed_work_eV_per_guest": {"r2SCAN": -0.68, "PBEsol": -0.61, "RPBE": -0.57, "r2SCAN+rVV10": -0.68}, "agreement_on_that_change": "The methods agree on the sign. They span 0.11 eV, or 17% of their mean size.", "change_in_the_relaxed_work_percent": {"r2SCAN": -12.3, "PBEsol": -10.6, "RPBE": -13.6, "r2SCAN+rVV10": -10.4}, "change_in_the_rigid_work_eV_per_guest": {"r2SCAN": -0.52, "PBEsol": -0.47, "RPBE": -0.43, "r2SCAN+rVV10": -0.52}, "change_in_the_peak_traction_percent": {"r2SCAN": -8.9, "PBEsol": -6.9, "RPBE": -8.7, "r2SCAN+rVV10": -8.0}, "agreement_on_the_traction's_change": "The methods agree on the sign. They span 2 percentage points, or 25% of their mean size.", "relaxed_work_of_separation_J_per_m2": {"with_guests": {"r2SCAN": 3.05, "PBEsol": 3.25, "RPBE": 2.15, "r2SCAN+rVV10": 3.65}, "clean": {"r2SCAN": 3.48, "PBEsol": 3.64, "RPBE": 2.49, "r2SCAN+rVV10": 4.07}}, "peak_traction_GPa": {"with_guests": {"r2SCAN": 21.4, "PBEsol": 23.2, "RPBE": 16.7, "r2SCAN+rVV10": 23.2}, "clean": {"r2SCAN": 23.5, "PBEsol": 24.9, "RPBE": 18.2, "r2SCAN+rVV10": 25.2}}, "cut": {"bonds_broken_in_the_cell": "16 Cu–Cu of 2.53 Å", "outermost_atoms": "4 Cu on both faces", "gap_between_its_atomic_planes_ang": 1.79}, "perfect_crystal_r2SCAN": {"space_group": "Fm-3m (225)", "conventional_cell_to_which_the_indices_refer": {"a_ang": 3.573}, "atoms": [{"element": "Cu", "neighbours_ang": "12 Cu at 2.527", "bader_charge_e": 0.0}]}, "guest_in_the_crystal_r2SCAN": {"distance_from_the_cut's_middle_ang": 0.94, "neighbours_ang": "4 Cu at 2.527, 8 Cu at 2.615", "bader_charge_e": -0.17, "expansion_along_the_normal_ang": 0.19, "starts_on_the_coarser_mesh": [{"start": "one of the search's", "ended": "as the one given"}], "structure": {"cell_ang": [[5.053, 0.0, 0.0], [0.0, 5.053, 0.0], [0.0, 0.0, 14.481]], "atoms_ang": ["Cu 1.286 1.286 0.974", "Cu 2.527 2.527 2.777", "Cu 3.792 3.792 4.549", "Cu 5.053 5.053 6.336", "Cu 6.315 6.315 8.122", "Cu 7.580 7.580 9.894", "Cu 8.821 8.821 11.697", "Cu 1.286 3.768 0.974", "Cu 2.527 5.053 2.761", "Cu 3.792 6.315 4.549", "Cu 5.053 7.580 6.336", "Cu 6.315 8.845 8.122", "Cu 7.580 10.107 9.911", "Cu 8.821 11.393 11.697", "Cu 10.107 12.634 13.576", "Cu 3.768 1.286 0.974", "Cu 5.053 2.527 2.761", "Cu 6.315 3.792 4.549", "Cu 7.580 5.053 6.336", "Cu 8.845 6.315 8.122", "Cu 10.107 7.580 9.911", "Cu 11.393 8.821 11.697", "Cu 12.634 10.107 13.576", "Cu 3.768 3.768 0.974", "Cu 5.053 5.053 2.743", "Cu 6.315 6.315 4.549", "Cu 7.580 7.580 6.336", "Cu 8.845 8.845 8.122", "Cu 10.107 10.107 9.928", "Cu 11.393 11.393 11.697", "Cu 12.634 12.634 13.576", "Ag 10.107 10.107 13.576"]}}, "guest_on_a_face_r2SCAN": {"face": "upper", "height_over_the_host's_outermost_atom_ang": 0.34, "neighbours_ang": "4 Cu at 2.552, 4 Cu at 2.746", "bader_charge_e": -0.09, "work_function_eV": {"upper_face": 4.5, "lower_face": 4.56}, "starts_on_the_coarser_mesh": [{"start": "one of the search's", "ended": "as the one given"}], "structure": {"cell_ang": [[5.053, 0.0, 0.0], [0.0, 5.053, 0.0], [0.0, 0.0, 25.0]], "atoms_ang": ["Cu 1.264 1.264 6.285", "Cu 2.527 2.527 8.019", "Cu 3.790 3.791 9.818", "Cu 5.053 5.054 11.610", "Cu 6.317 6.317 13.397", "Cu 7.580 7.581 15.188", "Cu 8.845 8.845 16.983", "Cu 1.264 3.790 6.285", "Cu 2.527 5.054 8.018", "Cu 3.790 6.317 9.818", "Cu 5.053 7.581 11.610", "Cu 6.317 8.844 13.397", "Cu 7.580 10.107 15.188", "Cu 8.845 11.370 16.983", "Cu 10.107 12.634 18.712", "Cu 3.790 1.264 6.285", "Cu 5.053 2.527 8.018", "Cu 6.317 3.791 9.818", "Cu 7.580 5.054 11.610", "Cu 8.844 6.317 13.397", "Cu 10.107 7.581 15.188", "Cu 11.369 8.845 16.983", "Cu 12.634 10.107 18.712", "Cu 3.790 3.790 6.285", "Cu 5.053 5.054 8.019", "Cu 6.317 6.317 9.818", "Cu 7.580 7.581 11.610", "Cu 8.844 8.844 13.397", "Cu 10.107 10.107 15.189", "Cu 11.369 11.370 16.983", "Cu 12.634 12.634 18.727", "Ag 10.107 10.107 19.070"]}}, "clean_slab_r2SCAN": {"work_function_eV": 4.56, "largest_move_from_the_crystal's_sites_ang": 0.03}, "rigid_opening_with_guests_r2SCAN": {"columns": ["opening_ang", "energy_J_per_m2", "traction_GPa"], "rows": ["0 | 0.0 | 0.03", "0.25 | 0.232 | 16.3", "0.45 | 0.614 | 20.8", "0.56 | 0.848 | 21.4", "0.65 | 1.039 | 21.0", "0.9 | 1.539 | 18.5", "1.4 | 2.285 | 11.6", "2.2 | 2.876 | 4.3", "apart | 3.188 | –"]}, "rigid_opening_clean_r2SCAN": {"columns": ["opening_ang", "energy_J_per_m2", "traction_GPa"], "rows": ["0 | 0.0 | 0.1", "0.25 | 0.249 | 17.7", "0.45 | 0.664 | 22.7", "0.58 | 0.967 | 23.5", "0.65 | 1.13 | 23.3", "0.9 | 1.684 | 20.7", "1.4 | 2.515 | 12.8", "2.2 | 3.167 | 4.8", "apart | 3.513 | –"]}, "run_times": ["r²SCAN relaxation of the crystal, in VASP (1 atoms): 227 s on 16 vCPUs (AMD EPYC).", "a search of cuts and their faces on the learned potential PET-MAD (8 atoms): 60 s on 16 vCPUs (AMD EPYC).", "r²SCAN relaxation of a slab, in VASP (8 atoms): 139 s on 16 vCPUs (AMD EPYC).", "r²SCAN relaxation of a slab, from a shake, in VASP (8 atoms): 301 s on 16 vCPUs (AMD EPYC).", "a search of faces in a wider cell on the learned potential PET-MAD (32 atoms): 388 s on 16 vCPUs (AMD EPYC).", "r²SCAN relaxation of a slab, in VASP, 2 runs (32 atoms): 372 to 767 s each on 32 vCPUs (AMD EPYC, Intel Xeon).", "r²SCAN relaxation of a slab, from a shake, in VASP (32 atoms): 2,096 s on 32 vCPUs (AMD EPYC).", "a search of a guest's sites on the learned potential PET-MAD (32 atoms): 83 s on 16 vCPUs (Intel Xeon).", "r²SCAN single point of the closed cell, in VASP, 3 runs (32 atoms): 682 to 993 s each on 32 vCPUs (AMD EPYC).", "r²SCAN single point of a slab, in VASP, 4 runs (32 atoms): 613 to 1,065 s each on 32 vCPUs (AMD EPYC).", "r²SCAN single point of a partly opened cut, in VASP, 14 runs (32 atoms): 439 to 800 s each on 32 vCPUs (AMD EPYC, Intel Xeon).", "PBEsol relaxation of the crystal, in VASP (1 atoms): 38 s on 16 vCPUs (AMD EPYC).", "PBEsol single point of the closed cell, in VASP, 2 runs (32 atoms): 482 to 815 s each on 32 vCPUs (AMD EPYC).", "PBEsol single point of a slab, in VASP, 4 runs (32 atoms): 492 to 710 s each on 32 vCPUs (AMD EPYC).", "PBEsol single point of a partly opened cut, in VASP, 2 runs (32 atoms): 370 to 432 s each on 32 vCPUs (AMD EPYC, Intel Xeon).", "RPBE relaxation of the crystal, in VASP (1 atoms): 43 s on 16 vCPUs (AMD EPYC).", "RPBE single point of the closed cell, in VASP, 2 runs (32 atoms): 410 to 790 s each on 32 vCPUs (AMD EPYC).", "RPBE single point of a slab, in VASP, 4 runs (32 atoms): 535 to 746 s each on 32 vCPUs (AMD EPYC, Intel Xeon).", "RPBE single point of a partly opened cut, in VASP, 2 runs (32 atoms): 307 to 638 s each on 32 vCPUs (AMD EPYC, Intel Xeon).", "r²SCAN+rVV10 single point of the closed cell, in VASP, 2 runs (32 atoms): 722 to 829 s each on 32 vCPUs (AMD EPYC).", "r²SCAN+rVV10 single point of a slab, in VASP, 4 runs (32 atoms): 735 to 994 s each on 32 vCPUs (AMD EPYC, Intel Xeon).", "r²SCAN+rVV10 single point of a partly opened cut, in VASP, 2 runs (32 atoms): 648 to 972 s each on 32 vCPUs (AMD EPYC).", "r²SCAN relaxation of the crystal with its guest, in VASP (32 atoms): 536 s on 32 vCPUs (Intel Xeon)."]}